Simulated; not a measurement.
{"series": "Wet etching by H₃O⁺ (hydrolysis), with 1 further water molecule: Si–OSiH₃, with OH or OSiH₃ on the centre", "what_changes": "the number of OSiH₃ groups on the centre", "about": "These values are gathered from the members' own records, and the series may have further members that aren't given here. A pair of members is compared in the methods that have both. The methods disagree on it if two put it in opposite orders, each by more than any stated margin, and it's otherwise too close to tell if one is within that margin. Signs are counted likewise. A percentage is null where the mean size is within the margin. Agreement between methods doesn't show that they're right.", "quantities": [{"quantity": "the free-energy barrier at 25 °C, in kJ/mol, as the largest rise from the separate reactants, their complex or an intermediate", "methods_and_checks": ["Each cluster is a free molecule, whose name gives the bond that breaks after a dash, or as atoms 1 and 2 of its SMILES, and one step's rate isn't a film's etch rate. The functionals' values are def2-TZVPD single points by PySCF 2.15.1, in SMD water unless another continuum is named, on B3LYP-D4's structures, which a learned potential proposed, and with B3LYP-D4's vibrations. Any CCSD(T) is Psi4 1.11's DLPNO, with MP2's correction to the basis limit and ωB97M-V's solvation. The separate reactants are the cluster alone, and the etchant with its waters, each at 1 mol/L but for water, which is pure. Every method's barrier is along the path whose top is the lowest found by ωB97M-V, though it may start from a minimum beside that path, and every method's highest free energy is on that same path, which needn't be the lowest by the other methods. These calculations missed their check against measurements. ωB97M-V's barriers are 13 kJ/mol (17%) off on average for molecules in water, and order 49 of 53 clearly different pairs rightly, but its differences are about as far off as the measured ones are large. Against films' etch rates it's 27 kJ/mol (30%) off for Si, Ge and their compounds, and 44 (54%) too low for metals' oxides. It orders only 24 of 35 clear pairs of films rightly, and wrongly makes nitride faster than silica in dilute HF, and Ge slower than Si in H₂O₂.", "The continuum alone hydrates a small ion too weakly, so with few waters the separate reactants lie too high, by tens of kJ/mol where there are none, and the levels above them are too low. The barrier can still be much higher, with so little water to carry a proton or hydrate the group that leaves.", "Water's own path also runs in such a bath, so a barrier above water's doesn't mean that this etchant slows the step."], "members": [{"member": "Si(OH)₃–OSiH₃", "note": "Associative.", "ωB97M-V": 75.3, "PBE0-D3(BJ)": 80.1, "r²SCAN-D4": 80.0, "LC-ωPBE-D3(BJ)": 78.2, "CCSD(T)": 79.4, "ωB97M-V in C-PCM": 66.6}, {"member": "Si(OSiH₃)(OH)₂–OSiH₃", "note": "Associative.", "ωB97M-V": 78.8, "PBE0-D3(BJ)": 81.9, "r²SCAN-D4": 83.3, "LC-ωPBE-D3(BJ)": 80.3, "CCSD(T)": 83.4, "ωB97M-V in C-PCM": 72.8}], "agreement": {"margin": 4.0, "all methods": {"on_each_member's_sign": {"agree": 2, "disagree": 0}, "on_each_pair's_order": {"agree": 0, "disagree": 0, "too_close_to_tell": 1}}, "PBE0-D3(BJ) against ωB97M-V": {"on_each_member's_sign": {"agree": 2, "disagree": 0}, "on_each_pair's_order": {"agree": 0, "disagree": 0, "too_close_to_tell": 1}, "mean_difference": 3.95, "mean_absolute_difference_as_percent_of_the_mean_size": 5.1, "mean_absolute_difference_in_changes_between_members_as_percent_of_their_mean_size": null}, "r²SCAN-D4 against ωB97M-V": {"on_each_member's_sign": {"agree": 2, "disagree": 0}, "on_each_pair's_order": {"agree": 0, "disagree": 0, "too_close_to_tell": 1}, "mean_difference": 4.6, "mean_absolute_difference_as_percent_of_the_mean_size": 6.0, "mean_absolute_difference_in_changes_between_members_as_percent_of_their_mean_size": null}, "LC-ωPBE-D3(BJ) against ωB97M-V": {"on_each_member's_sign": {"agree": 2, "disagree": 0}, "on_each_pair's_order": {"agree": 0, "disagree": 0, "too_close_to_tell": 1}, "mean_difference": 2.2, "mean_absolute_difference_as_percent_of_the_mean_size": 2.9, "mean_absolute_difference_in_changes_between_members_as_percent_of_their_mean_size": null}, "CCSD(T) against ωB97M-V": {"on_each_member's_sign": {"agree": 2, "disagree": 0}, "on_each_pair's_order": {"agree": 0, "disagree": 0, "too_close_to_tell": 1}, "mean_difference": 4.35, "mean_absolute_difference_as_percent_of_the_mean_size": 5.6, "mean_absolute_difference_in_changes_between_members_as_percent_of_their_mean_size": null}, "ωB97M-V in C-PCM against ωB97M-V": {"on_each_member's_sign": {"agree": 2, "disagree": 0}, "on_each_pair's_order": {"agree": 0, "disagree": 0, "too_close_to_tell": 1}, "mean_difference": -7.35, "mean_absolute_difference_as_percent_of_the_mean_size": 9.5, "mean_absolute_difference_in_changes_between_members_as_percent_of_their_mean_size": null}}}, {"quantity": "the path's highest free energy above the separate reactants at 25 °C, in kJ/mol", "methods_and_checks": ["Each cluster is a free molecule, whose name gives the bond that breaks after a dash, or as atoms 1 and 2 of its SMILES, and one step's rate isn't a film's etch rate. The functionals' values are def2-TZVPD single points by PySCF 2.15.1, in SMD water unless another continuum is named, on B3LYP-D4's structures, which a learned potential proposed, and with B3LYP-D4's vibrations. Any CCSD(T) is Psi4 1.11's DLPNO, with MP2's correction to the basis limit and ωB97M-V's solvation. The separate reactants are the cluster alone, and the etchant with its waters, each at 1 mol/L but for water, which is pure. Every method's barrier is along the path whose top is the lowest found by ωB97M-V, though it may start from a minimum beside that path, and every method's highest free energy is on that same path, which needn't be the lowest by the other methods. These calculations missed their check against measurements. ωB97M-V's barriers are 13 kJ/mol (17%) off on average for molecules in water, and order 49 of 53 clearly different pairs rightly, but its differences are about as far off as the measured ones are large. Against films' etch rates it's 27 kJ/mol (30%) off for Si, Ge and their compounds, and 44 (54%) too low for metals' oxides. It orders only 24 of 35 clear pairs of films rightly, and wrongly makes nitride faster than silica in dilute HF, and Ge slower than Si in H₂O₂.", "The continuum alone hydrates a small ion too weakly, so with few waters the separate reactants lie too high, by tens of kJ/mol where there are none, and the levels above them are too low. The barrier can still be much higher, with so little water to carry a proton or hydrate the group that leaves.", "Water's own path also runs in such a bath, so a barrier above water's doesn't mean that this etchant slows the step."], "members": [{"member": "Si(OH)₃–OSiH₃", "ωB97M-V": 75.3, "PBE0-D3(BJ)": 80.1, "r²SCAN-D4": 80.0, "LC-ωPBE-D3(BJ)": 78.2, "CCSD(T)": 79.4, "ωB97M-V in C-PCM": 66.6}, {"member": "Si(OSiH₃)(OH)₂–OSiH₃", "ωB97M-V": 78.8, "PBE0-D3(BJ)": 81.9, "r²SCAN-D4": 83.3, "LC-ωPBE-D3(BJ)": 80.3, "CCSD(T)": 83.4, "ωB97M-V in C-PCM": 72.8}], "agreement": {"margin": 4.0, "all methods": {"on_each_member's_sign": {"agree": 2, "disagree": 0}, "on_each_pair's_order": {"agree": 0, "disagree": 0, "too_close_to_tell": 1}}, "PBE0-D3(BJ) against ωB97M-V": {"on_each_member's_sign": {"agree": 2, "disagree": 0}, "on_each_pair's_order": {"agree": 0, "disagree": 0, "too_close_to_tell": 1}, "mean_difference": 3.95, "mean_absolute_difference_as_percent_of_the_mean_size": 5.1, "mean_absolute_difference_in_changes_between_members_as_percent_of_their_mean_size": null}, "r²SCAN-D4 against ωB97M-V": {"on_each_member's_sign": {"agree": 2, "disagree": 0}, "on_each_pair's_order": {"agree": 0, "disagree": 0, "too_close_to_tell": 1}, "mean_difference": 4.6, "mean_absolute_difference_as_percent_of_the_mean_size": 6.0, "mean_absolute_difference_in_changes_between_members_as_percent_of_their_mean_size": null}, "LC-ωPBE-D3(BJ) against ωB97M-V": {"on_each_member's_sign": {"agree": 2, "disagree": 0}, "on_each_pair's_order": {"agree": 0, "disagree": 0, "too_close_to_tell": 1}, "mean_difference": 2.2, "mean_absolute_difference_as_percent_of_the_mean_size": 2.9, "mean_absolute_difference_in_changes_between_members_as_percent_of_their_mean_size": null}, "CCSD(T) against ωB97M-V": {"on_each_member's_sign": {"agree": 2, "disagree": 0}, "on_each_pair's_order": {"agree": 0, "disagree": 0, "too_close_to_tell": 1}, "mean_difference": 4.35, "mean_absolute_difference_as_percent_of_the_mean_size": 5.6, "mean_absolute_difference_in_changes_between_members_as_percent_of_their_mean_size": null}, "ωB97M-V in C-PCM against ωB97M-V": {"on_each_member's_sign": {"agree": 2, "disagree": 0}, "on_each_pair's_order": {"agree": 0, "disagree": 0, "too_close_to_tell": 1}, "mean_difference": -7.35, "mean_absolute_difference_as_percent_of_the_mean_size": 9.5, "mean_absolute_difference_in_changes_between_members_as_percent_of_their_mean_size": null}}}]}